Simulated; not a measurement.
{"reaction": "Rh(C2H4)2(acac) + AlCl3 → Rh(C2H4)2Cl + Al(acac)Cl2", "what": "Exchange of ligands in the gas: acac on Rh changes places with Cl on the Al of AlCl3.", "abbreviations": {"acac": "acetylacetonate, C5H7O2"}, "about": "One reaction of two uncharged molecules in the gas. The first is a precursor for atomic layer or chemical vapour deposition, a fragment of one or the product of its earlier exchanges, and the other a co-reactant, etchant, by-product or radical that it may meet. Such reactions run where doses overlap, and are only analogues of those on a surface. The reaction was listed by rule, so the same pair may react faster in another way, and its molecules may never have been made. Each is taken as a monomer, though some, such as BH3 and many of Al's, dimerise. Formulas show which atoms are joined, and no multiple bonds.", "method": {"program": "PySCF 2.15.1, in Gaussian basis sets with density fitting. Elements beyond Kr have scalar-relativistic core potentials, and lighter ones no relativity.", "search": "The learned potential OrbMol-v2 searched each molecule's shapes, conformers and spins. It sought the path from random guesses with the bonds half made, and by drawing the free molecules together, and followed each saddle down on both sides. Isomers of one complex are taken to interconvert freely.", "structures": "The lowest few forms of each molecule and the lowest path's saddles were relaxed in ωB97X-D3(BJ), in def2-TZVP with def2-SVP on C and H. So were that path's intermediates, and the reactants' complex and the deepest one where the potential binds them by over 34 kJ/mol, in one whole spin. That functional also gave the harmonic vibrations (by finite differences), the dipoles, the Mayer bond orders and the Hirshfeld charges, whose free atoms are spherical, spin-restricted Hartree–Fock ones.", "energies": "Single points on those structures in def2-TZVPD, with no counterpoise correction. ωB97M-V is the main method, and each molecule has the spin that is lowest in it. Open shells are unrestricted, and so is a singlet saddle, pair's complex or molecule with a partly filled d shell, where ωB97X-D3(BJ) finds that lower. Those states were tested for stability only in that functional, from which the others start. The d⁰ molecules of Cr, Ru and Os were tested too, unless a doubt says otherwise, but are taken as open shells only where all four functionals prefer that by 8 kJ/mol or more, since exact exchange favours it. Other singlet molecules are restricted and untested. r²SCAN has no exact exchange, and usually puts barriers too low. Spin–orbit coupling is left out, but for the levels of free O, OH and halogen atoms, which are from separate first-order PBE0 runs in our DFT code.", "thermal_terms": "Ideal gases at 1 bar, of rigid rotors with unscaled harmonic vibrations, each in one conformer. The entropy of modes under about 100 cm⁻¹ is damped by Grimme's formula. All the methods share these terms.", "rates": "Transition-state theory from the free reactants over each saddle, with Eckart's tunnelling. That is in series with their meeting, as hard spheres 5 Å across, and with the products' parting, by detailed balance with such a meeting (or for a single product, with its falling apart at kT/h). They're forward rates, in the limit of high pressure, with any complex in a steady state. An error of 10 kJ/mol changes one eightfold at 300 °C. The shared entropies' error can be tenfold too, and isn't in the spread."}, "known_errors": ["Against measurements on small molecules, ωB97M-V missed three of our five marks. Its reaction enthalpies are off by 7 kJ/mol on average (8%) in 27 cases with no transition metal, which passed, and by 20 (24%) in 14 with one, which missed. Its 16 rates of abstraction are off threefold on average, which passed. Its 12 other rates are off twentyfold, and their changes between like cases by 106%, which missed. The worst are its only two of transition metals: Ti(NMe2)4 with NH3 is ten million times too slow, for no known reason, and Fe(CO)4 with H2, which changes spin, 20,000 times too fast. Its 20 activation energies are off by 7 kJ/mol (42%), which missed. In that order CCSD(T), which lacks that Ti case, is off by 6%, 16%, elevenfold, eightfold and 21%. Four more cases have no calculated rate. Nearly all the rates are of silanes and germanes, and none is of Mo, W, Ru, Rh or Ir, nor of an exchange between centres, a silylation, an addition to an oxo or a transfer of O.", "In 47 random cases with a rate, most of them small, a separate search from other random starts gave one over ten times higher in 1 (2%), by 300,000 times, and over ten times lower in 2.", "DFT refines only the potential's lowest saddle for a stage, unless that fails. "], "molecules": {"Rh(C2H4)2(acac)": {"spin": "singlet", "reacting_bonds": ["Rh–O 2.05 Å, order 0.36; summed over that group's 2 donor atoms, 0.72"], "charges_e": ["Rh +0.36"], "dipole_D": 1.29, "symmetry_number": 2}, "AlCl3": {"spin": "singlet", "reacting_bonds": ["Al–Cl 2.07 Å, order 1.27"], "charges_e": ["Al +0.54"], "dipole_D": 0.0, "symmetry_number": 6}, "Rh(C2H4)2Cl": {"spin": "singlet", "reacting_bonds": ["Rh–Cl 2.27 Å, order 0.83"], "charges_e": ["Rh +0.38"], "dipole_D": 4.75, "symmetry_number": 1}, "Al(acac)Cl2": {"spin": "singlet", "reacting_bonds": ["Al–O 1.80 Å, order 0.78; summed over that group's 2 donor atoms, 1.56"], "charges_e": ["Al +0.47"], "dipole_D": 7.4, "symmetry_number": 2}}, "reaction_enthalpy_at_298_K_kJ_mol": {"ωB97M-V": -78.5, "PW6B95-D3(BJ)": -86.8, "PBE0-D3(BJ)": -85.7, "r²SCAN-D4": -78.6, "range": "8.3 kJ/mol, 10% of their mean size", "signs": "agree"}, "of_which_zero_point_kJ_mol": -0.2, "reaction_entropy_at_298_K_J_mol_K": 17.6, "ωB97M-V_reaction_free_energy_at_1_bar_kJ_mol": {"100 °C": -85.0, "200 °C": -86.5, "300 °C": -88.0, "400 °C": -89.5}, "paths": [{"whole_spin": "singlet", "tries": 396, "path": "The lowest that one search found. A lower one may exist.", "another_search": "Those tries were in two searches, of which the other gave a path that DFT didn't confirm whole.", "stages": [{"imaginary_mode_cm-1": "148i", "enthalpy_over_the_free_reactants_at_298_K_kJ_mol": {"ωB97M-V": -36.6, "PW6B95-D3(BJ)": -35.9, "PBE0-D3(BJ)": -30.0, "r²SCAN-D4": -26.8, "range": "9.8 kJ/mol, 30% of their mean size", "signs": "agree"}, "of_which_zero_point_kJ_mol": 0.5, "entropy_at_298_K_J_mol_K": -175.0, "parting": ["Rh–O 2.11 Å, order 0.24; summed over that group's 2 donor atoms, 0.32", "Al–Cl 2.22 Å, order 0.79"], "forming": ["Rh–Cl 2.47 Å, order 0.45", "Al–O 2.12 Å, order 0.41; summed over that group's 2 donor atoms, 0.45"], "other_bonds_between_the_two": ["C–Al 2.25 Å, order 0.45"], "charge_on_the_first_reactants_atoms_e": 0.32, "structure_Å": "Rh 0.00 0.00 0.00; C 0.54 -1.84 -0.85; H 1.16 -2.33 -0.09; H 1.01 -1.72 -1.83; C -0.85 -1.80 -0.71; H -1.49 -1.65 -1.59; H -1.34 -2.28 0.14; C 0.36 0.95 -1.82; H 0.73 0.28 -2.60; H 0.98 1.83 -1.62; C -1.02 0.99 -1.52; H -1.73 0.36 -2.07; H -1.46 1.88 -1.06; C 0.33 3.79 2.30; H -0.76 3.74 2.39; H 0.79 3.95 3.28; H 0.60 4.64 1.64; C 0.84 2.52 1.66; O 0.05 1.90 0.92; C 2.21 2.15 1.96; H 2.79 2.94 2.45; C 2.91 1.20 1.13; C 4.25 1.45 0.53; H 4.33 2.47 0.12; H 4.47 0.69 -0.23; H 4.99 1.35 1.35; O 2.38 0.06 1.05; Al 1.59 0.27 3.01; Cl 3.28 -0.74 3.80; Cl -0.07 -1.00 2.26; Cl 0.57 1.24 4.63"}, {"saddle_between": "an intermediate with both the old and the new bonds and the products' complex, by descents in DFT", "imaginary_mode_cm-1": "29i", "enthalpy_over_the_free_reactants_at_298_K_kJ_mol": {"ωB97M-V": -140.6, "PW6B95-D3(BJ)": -142.5, "PBE0-D3(BJ)": -138.4, "r²SCAN-D4": -135.3, "range": "7.2 kJ/mol, 5% of their mean size", "signs": "agree"}, "of_which_zero_point_kJ_mol": 5.4, "entropy_at_298_K_J_mol_K": -189.5, "parting": ["Rh–O 2.26 Å, order 0.12", "Al–Cl 3.98 Å, order 0.00"], "forming": ["Rh–Cl 2.32 Å, order 0.79", "Al–O 1.81 Å, order 0.78; summed over that group's 2 donor atoms, 1.44"], "charge_on_the_first_reactants_atoms_e": 0.32, "structure_Å": "Rh 0.00 0.00 0.00; C -0.52 0.82 -1.90; H -0.82 1.86 -1.76; H -1.25 0.20 -2.42; C 0.83 0.46 -1.89; H 1.18 -0.44 -2.41; H 1.59 1.23 -1.74; C -0.30 -1.97 -0.64; H 0.21 -2.62 0.09; H -0.01 -2.11 -1.68; C -1.53 -1.41 -0.32; H -1.98 -1.59 0.66; H -2.23 -1.08 -1.10; C 2.75 5.54 2.43; H 2.28 5.85 3.38; H 3.82 5.35 2.60; H 2.63 6.36 1.71; C 2.03 4.33 1.91; O 0.80 4.49 1.64; C 2.70 3.10 1.74; H 3.75 3.04 2.02; C 2.12 1.97 1.18; C 2.90 0.71 1.02; H 2.76 0.30 0.01; H 2.49 -0.02 1.72; H 3.97 0.87 1.21; O 0.87 1.94 0.77; Al -0.38 3.17 1.29; Cl -1.32 2.65 3.08; Cl 0.02 -0.67 2.22; Cl -1.60 3.80 -0.30"}], "lowest_complexes_found": [{"what": "the products' complex", "enthalpy_over_the_free_reactants_at_298_K_kJ_mol": {"ωB97M-V": -188.3, "PW6B95-D3(BJ)": -194.9, "PBE0-D3(BJ)": -187.6, "r²SCAN-D4": -179.4, "range": "15.5 kJ/mol, 8% of their mean size", "signs": "agree"}, "entropy_at_298_K_J_mol_K": -166.3, "parting": ["Rh–O 4.59 Å, order 0.00", "Al–Cl 2.33 Å, order 0.60"], "forming": ["Rh–Cl 2.38 Å, order 0.54", "Al–O 1.82 Å, order 0.78; summed over that group's 2 donor atoms, 1.50"], "other_bonds_between_the_two": ["Rh–Cl 2.40 Å, order 0.49"], "charge_on_the_first_reactants_atoms_e": 0.19}, {"what": "an intermediate with both the old and the new bonds", "enthalpy_over_the_free_reactants_at_298_K_kJ_mol": {"ωB97M-V": -147.4, "PW6B95-D3(BJ)": -152.1, "PBE0-D3(BJ)": -142.7, "r²SCAN-D4": -136.6, "range": "15.5 kJ/mol, 11% of their mean size", "signs": "agree"}, "entropy_at_298_K_J_mol_K": -174.1, "parting": ["Rh–O 2.18 Å, order 0.11", "Al–Cl 2.41 Å, order 0.50"], "forming": ["Rh–Cl 2.36 Å, order 0.62", "Al–O 1.88 Å, order 0.56; summed over that group's 2 donor atoms, 1.18"], "charge_on_the_first_reactants_atoms_e": 0.35}, {"what": "the reactants' complex", "enthalpy_over_the_free_reactants_at_298_K_kJ_mol": {"ωB97M-V": -142.6, "PW6B95-D3(BJ)": -137.0, "PBE0-D3(BJ)": -134.1, "r²SCAN-D4": -130.5, "range": "12.1 kJ/mol, 9% of their mean size", "signs": "agree"}, "entropy_at_298_K_J_mol_K": -161.6, "parting": ["Rh–O 2.11 Å, order 0.29; summed over that group's 2 donor atoms, 0.46", "Al–Cl 2.14 Å, order 1.00"], "forming": ["Rh–Cl 2.86 Å, order 0.23", "Al–O 1.82 Å, order 0.65"], "charge_on_the_first_reactants_atoms_e": 0.32}]}], "rates": {"caution": "Some of these results are doubtful; see the notes after them.", "°C": [100, 200, 300, 400], "log10_rate_constant_cm3_per_molecule_and_s": {"ωB97M-V": [-10.6, -11.6, -12.2, -12.6], "PW6B95-D3(BJ)": [-10.7, -11.6, -12.2, -12.7], "PBE0-D3(BJ)": [-11.5, -12.3, -12.8, -13.1], "r²SCAN-D4": [-11.9, -12.6, -13.1, -13.4], "range": [1.3, 1.0, 0.9, 0.8]}, "ωB97M-V_log10_chance_per_collision": [-1.0, -2.0, -2.7, -3.1], "ωB97M-V_limited_at_300_°C_by": "a saddle", "ωB97M-V_tunnelling_factor_at_the_highest_saddle": [1.0, 1.0, 1.0, 1.0], "notes_on_the_results": {"caution": ["The other search's path has no rate, and may lie lower, so the real rate may be far higher than the one given."]}}, "doubts": ["Some of these results are doubtful; see the notes after them."], "notes_on_the_results": {"doubts": ["Its highest saddle lies below the free reactants in electronic energy, where transition-state theory overstates the rate. No barrier was sought on the way into the complex before it.", "The other search's path has no rate, and may lie lower, so the real rate may be far higher than the one given."]}, "run_times": ["search over shapes, conformers and spins, with the learned potential OrbMol-v2 (27 atoms): 146 s on 16 vCPUs (AMD EPYC).", "ωB97X-D3(BJ) relaxations and vibrations, and single points in four functionals, in PySCF (27 atoms): 2,553 s on 16 vCPUs (Intel Xeon).", "search over shapes, conformers and spins, with the learned potential OrbMol-v2, 3 runs (4 to 17 atoms): 13 to 52 s each on 4 vCPUs (AMD EPYC, Intel Xeon).", "ωB97X-D3(BJ) relaxations and vibrations, and single points in four functionals, in PySCF (4 atoms): 68 s on 4 vCPUs (AMD EPYC).", "ωB97X-D3(BJ) relaxations and vibrations, and single points in four functionals, in PySCF, 2 runs (14 to 17 atoms): 761 to 1,246 s each on 8 vCPUs (AMD EPYC).", "search for a reaction's path, with the learned potential OrbMol-v2, 2 runs (31 atoms): 1,877 to 3,734 s each on 16 vCPUs (AMD EPYC).", "ωB97X-D3(BJ) saddle search and vibrations, and single points in four functionals, in PySCF, 4 runs (31 atoms): 4,657 to 35,811 s each on 32 vCPUs (AMD EPYC, Intel Xeon).", "ωB97X-D3(BJ) relaxation of a complex, its vibrations, and single points in four functionals, in PySCF, 6 runs (31 atoms): 4,487 to 6,561 s each on 32 vCPUs (AMD EPYC, Intel Xeon)."]}